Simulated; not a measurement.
{"material": "R32 Ni₃Se₂(01-12) on F-43m InP(110)", "family": "metals on semiconductors and insulators", "design": {"substrate": "InP", "film": "Ni3Se2", "fit": 1}, "method": "One abrupt interface between two stoichiometric slabs in vacuum, at 0 K, with the film strained to the substrate. Indices are on the axes of each space group's standard setting. Each crystal was relaxed beforehand in r²SCAN+rVV10 in VASP. The learned potential PET-MAD ranked its faces and endings, and with D3 chose the arrangement, and but for magnetic metals and some other magnets set the film's thinning and inner displacements and each slab's far face, which DFT holds as they are. r²SCAN+rVV10 in our DFT code (PAW, 480 eV, dipole correction) relaxed up to 6 Å on each side of the interface, and the same atoms of each slab alone, for up to three pairs of endings. The values are those of the pair with the highest work of separation less the cost of its two cuts, which is the potential's less what the bare slabs gain in DFT. Band edges are those of the unstrained bulk crystals in HSE06, plus any spin–orbit shift from r²SCAN in VASP, lined up by the atoms' potentials in each slab's middle, and followed to the interface along any field there.", "check_against_measurements": {"summary": "The barriers were compared with published measurements on 249 pairs, whatever face was measured and with a pair's two barriers related by its measured gap, and were 0.45 eV off for electrons and 0.53 for holes (root mean square), with the largest misses on wide gaps. Their differences between two substrates under one metal beat predicting none, though for electrons only narrowly without the gaps of over 5 eV, but those between two metals on one substrate didn't: they were 0.44 eV off against 0.38, though 70% of those measured at 0.2 eV or more had the right sign. The works were compared with those of 62 pairs, mostly from liquid drops on ceramics or glass and then raised by 28% (the median by which the solid metals' calculated surface energies exceed their liquids' measured surface tensions), and were 0.76 J/m² too high on average, most of all on nitrides, SiC and diamond, and their differences were worse than predicting none (1.04 against 0.54 J/m²). The dipole is unchecked. Where two metals' barriers were calculated to differ by 0.65 eV or more, the measured difference was typically a third of that, so a ranking of metals is the calculation's, and may not hold in real contacts. The 25 electron barriers that were calculated at 0.6 eV or less, with 1.5 eV or more for holes, were 0.5 eV too low on average. About a fifth of the library was added after this comparison: most of its magnets, ordered alloys and semimetals, every crystal of over 24 atoms, and those with Pr, Nd or a noble gas. Eleven electron barriers with those metals, seven of them Cr's, were then 0.77 eV off, or 0.43 without Cr on BN, which was 2.2 eV too low. Three more were stopped unfinished.", "properties": {"electron barrier": {"bar": "missed, with an error in a change of substrate of 0.63 eV, against a bar of 0.40 and 1.31 for predicting no change", "least_change_taken_as_resolved": "0.65 eV"}, "hole barrier": {"bar": "missed, with an error in a change of substrate of 0.80 eV, against a bar of 0.40 and 1.71 for predicting no change", "least_change_taken_as_resolved": "0.8 eV"}}, "failed": {"a barrier's change between two metals on one substrate": "an error of 0.44 eV, against a bar of 0.40 and 0.38 for predicting no change", "work of separation": "an error in a change of 1.04 J/m², against a bar of 0.45 and 0.54 for predicting no change"}}, "known_limit": "Against measurements of liquid metals on crystals with a gap, this method's works of separation did worse than predicting no change. They are those of ideal, clean faces, and can be many times the measured ones, above all on diamond, SiC and nitrides. Our DFT code often warns that a k-mesh, which is shifted off Γ, lacks the crystal's symmetry. For 107 bulk crystals with that warning, the HSE06 gaps were within 0.1 eV of VASP's. Its effect on the slabs is untested.", "warnings": ["Nothing tests how far the two crystals would react in time, or whether this interface could be grown. Other faces, endings or oxygen contents can give very different values."], "substrate": {"formula": "InP", "space_group": "F-43m", "lattice_lengths_A": [5.886, 5.886, 5.886], "face": "(110)", "cells_in_the_ending": 1, "outer_planes_before_relaxing": "InP, InP at 2.1 Å", "on_the_relaxed_bare_face": "each element's outermost atom lies at a depth of 0.0 Å for P and 0.7 Å for In", "hse06_gap_eV": 1.38, "r2scan_rvv10_gap_without_spin_orbit_coupling_eV": 1.06, "spin_orbit_coupling_included": true, "bare_ionisation_energy_eV": 5.62, "bare_electron_affinity_eV": 4.23}, "film": {"formula": "Ni3Se2", "space_group": "R32", "lattice_lengths_A": [5.96, 5.96, 7.173], "face": "(01-12)", "cells_in_the_ending": 1, "outer_planes_before_relaxing": "Se, Ni at 0.8 Å, Ni at 1.5 Å, Ni at 2.3 Å (the cut goes through a plane of Se₂, and leaves it partly filled, with Se)", "on_the_relaxed_bare_face": "each element's outermost atom lies at a depth of 0.0 Å for Se and 0.8 Å for Ni", "note": "The lattice lengths are the unstrained crystal's, and the bare levels the strained film's.", "bare_work_function_eV": 4.9}, "fit": "1 cell of Ni₃Se₂(01-12) on 1 of InP(110), with [01-1-1] along [1-10], in 24.5 Å² and 42 atoms; the film is strained by −0.7% and −1.2% in the plane and +1.0% along its normal", "values": {"electron_barrier_eV": 0.41, "hole_barrier_eV": 0.98, "work_of_separation_J_per_m2": 1.23, "shortest_distance_across_A": 2.24, "interface_dipole_eV": 0.26}, "standard_errors": {}, "definitions": {"electron_barrier_eV": "The substrate's conduction edge less the Fermi level.", "hole_barrier_eV": "The Fermi level less the substrate's valence edge.", "work_of_separation_J_per_m2": "The energy to part the interface into two relaxed slabs, with the film still strained.", "shortest_distance_across_A": "The shortest distance between an atom of the substrate and one of the film.", "interface_dipole_eV": "How far joining raises the film's levels against the substrate's, from where a common vacuum level puts them."}, "search": ["the learned potential PET-MAD, with D3's dispersion, relaxed 32 placings, and has a work of separation of 1.33 J/m² for this one", "InP ends, before relaxing and in one cell of its face, in InP, InP at 2.1 Å", "Ni₃Se₂ ends, before relaxing and in one cell of its face, in Se, Ni at 0.8 Å, Ni at 1.5 Å, Ni at 2.3 Å (the cut goes through a plane of Se₂, and leaves it partly filled, with Se)", "Ni₃Se₂ is chiral, and the search may have laid it in either hand"], "other_endings": [], "bonding": "shortest distance across 2.24 Å (Ni–P, the film's atom first); contacts within 1.17 times their covalent radii and 0.7 Å of both atoms' shortest: Ni–P 4.1 per nm² at 2.24 Å, Se–In 4.1 per nm² at 2.73 Å", "structure": {"cell_A": [[4.162, 0.0, 0.0], [0.0, 5.886, 0.0], [0.0, 0.0, 48.0]], "symbols": "In P In P In P In P In P In P In P In P In P In P In P Se Ni Ni Ni Se Se Ni Ni Ni Se Se Ni Ni Ni Se Se Ni Ni Ni Se", "substrate_atoms": 22, "positions_from_the_learned_potential_A": [[4.16, 5.47, 7.56], [2.08, 4.23, 6.9], [2.08, 2.93, 9.12], [0.0, 1.47, 9.22], [0.0, 5.87, 11.31], [2.08, 4.38, 11.25], [2.08, 2.94, 13.36], [0.0, 1.47, 13.36], [0.0, 0.0, 15.44], [2.08, 4.41, 15.44], [2.08, 2.94, 17.52], [0.0, 1.47, 17.52], [0.0, 0.0, 19.6], [2.08, 4.41, 19.6], [2.08, 2.94, 21.68], [0.0, 1.47, 21.68], [0.0, 5.86, 23.73], [2.08, 4.39, 23.79], [2.08, 2.95, 25.92], [4.16, 1.46, 25.78], [4.16, 5.7, 27.72], [2.07, 4.34, 28.11], [1.69, 5.16, 41.1], [3.77, 5.64, 40.26], [0.91, 3.77, 39.43], [1.77, 0.12, 38.86], [1.95, 2.27, 38.15], [3.86, 5.24, 38.01], [3.99, 3.02, 37.33], [0.85, 0.81, 36.61], [1.91, 3.0, 35.88], [1.97, 5.22, 35.16], [3.97, 2.28, 35.07], [4.03, 0.06, 34.36], [0.91, 3.77, 33.62], [1.96, 0.08, 32.91], [2.03, 2.31, 32.19], [3.99, 5.23, 32.07], [4.08, 3.07, 31.38], [0.95, 0.81, 30.81], [2.0, 2.93, 29.82], [4.09, 2.07, 29.26]], "relaxed_positions_A": [[4.16, 5.47, 7.56], [2.08, 4.23, 6.9], [2.08, 2.93, 9.12], [0.0, 1.47, 9.22], [0.0, 5.87, 11.31], [2.08, 4.38, 11.25], [2.08, 2.94, 13.36], [0.0, 1.47, 13.36], [0.0, 0.0, 15.44], [2.08, 4.41, 15.44], [2.08, 2.94, 17.52], [0.0, 1.47, 17.52], [0.0, 0.0, 19.6], [2.08, 4.41, 19.6], [2.08, 2.94, 21.68], [0.0, 1.47, 21.68], [0.0, 5.86, 23.73], [2.08, 4.38, 23.8], [2.08, 2.94, 25.94], [4.16, 1.45, 25.8], [4.16, 5.68, 27.72], [2.07, 4.35, 28.13], [1.69, 5.19, 41.1], [3.76, 5.67, 40.26], [0.91, 3.8, 39.42], [1.77, 0.14, 38.86], [1.94, 2.3, 38.15], [3.85, 5.27, 38.01], [3.99, 3.04, 37.32], [0.85, 0.84, 36.6], [1.9, 3.03, 35.87], [1.96, 5.25, 35.15], [3.96, 2.31, 35.06], [4.03, 0.08, 34.35], [0.9, 3.79, 33.61], [1.96, 0.1, 32.91], [2.03, 2.33, 32.2], [3.98, 5.24, 32.07], [4.08, 3.06, 31.38], [0.95, 0.81, 30.81], [2.01, 2.9, 29.83], [4.08, 2.05, 29.26]], "largest_force_eV_per_A": 0.021}, "run_times": ["structure search with the learned potential PET-MAD and D3 (42 atoms): 89 s on 16 vCPUs (AMD EPYC).", "r²SCAN+rVV10 potentials and edges of a bulk crystal in our DFT code (2 atoms): 13 s on 16 vCPUs (Intel Xeon).", "HSE06 band edges of a bulk crystal in our DFT code (2 atoms): 19 s on 16 vCPUs (Intel Xeon).", "r²SCAN+rVV10 relaxation of a slab in our DFT code, 3 runs (20 to 42 atoms): 22 to 88 s each on 16 vCPUs (AMD EPYC, Intel Xeon).", "r²SCAN+rVV10 single point of a slab in our DFT code, 3 runs (20 to 42 atoms): 32 to 84 s each on 16 vCPUs (Intel Xeon)."]}